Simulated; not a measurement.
{"formula": "RhPtSn2", "space_group": "P-3m1", "property": "Bader charges", "method": {"name": "r²SCAN, with Bader's analysis of the density", "program": "our DFT code", "known_error": "In our tests on over 100 crystals, our DFT code's and VASP's mean charges of an element differed by 0.01 e in the median, and by about 0.3 e at most, in perchlorates, where our DFT code's match a calculation with all the electrons."}, "notes": ["A Bader charge is not an oxidation state: in a salt it's usually smaller, and in an alloy it also counts how the atoms share the space.", "Our own script averages the atoms' charges, and gives any maximum of the density on a bond between two like atoms of a non-metal or metalloid to those atoms.", "Electrons between the atoms, as in an electride, count as an atom's unless the density has a maximum there.", "The values leave out spin–orbit coupling."], "caution": "The crystal's structure or ground state is in some doubt; see the notes after the results.", "values": {"mean_charges_e": {"Rh": -0.65, "Pt": -0.99, "Sn": 0.82}, "mean_basin_volumes_Å3": {"Rh": 19.1, "Pt": 22.5, "Sn": 18.4}}, "structure": {"cell": {"a": 4.032, "c": 5.58}, "sites": [["Rh", "1a", 0, 0, 0], ["Pt", "1b", 0, 0, 0.5], ["Sn", "2d", "1/3", "2/3", 0.2425]], "relaxed_in": "r²SCAN", "starting_structure": "a guess, made by putting other elements into another crystal's structure, and relaxing or resizing it with learned potentials"}, "ground_state": {"method": "r²SCAN", "program": "our DFT code", "energy_above_hull_meV_per_atom": 0, "magnetic_order": "none"}, "notes_on_the_results": {"notes": ["The remaining notes are on the crystal's structure and ground state.", "Learned potentials relaxed some other structures of this formula and put them higher, and DFT didn't calculate them, so one may still be lower."]}, "run_times": {"this_property": ["Our DFT code, r²SCAN single point with Bader charges (4 atoms, 3,468 k-points): 26 s on 4 vCPUs (AMD EPYC)."]}}